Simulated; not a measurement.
{"formula": "CaAuIn4", "space_group": "Cmcm", "property": "plasma frequency and Fermi velocity", "method": {"name": "r²SCAN", "program": "The DFT code and BoltzTraP2 26.3.1", "known_error": "In our tests on 28 metals, its plasma frequencies missed the measured ones by 13% in the median and were mostly too high, most of all in the magnets Fe and FeSn, at 1.7 and 2.6 times the measured."}, "notes": ["BoltzTraP2 interpolated the bands from 2184 irreducible k-points. The sums over the Fermi surface are at 300 K, without spin–orbit coupling. The plasma frequency is Drude's, unscreened. All electrons are taken to have one mean free path λ, which isn't calculated. Correlations that make electrons heavier are left out."], "structure": {"cell": {"a": 4.537, "b": 16.794, "c": 7.732}, "sites": [["Ca", "4c", 0, 0.371, 0.25], ["Au", "4c", 0, 0.7275, 0.25], ["In", "4a", 0, 0, 0], ["In", "4c", 0, 0.5601, 0.25], ["In", "8f", 0, 0.1785, 0.0493]], "relaxed_in": "r²SCAN", "starting_structure": "a guess, made by putting other elements into a known structure and scaling its cell"}, "values": {"plasma_frequency_eV": 4.52, "rms_fermi_velocity_1e5_m_per_s": 8.5, "resistivity_times_mean_free_path_1e-16_ohm_m2": 22.3, "lowest_plasma_frequency_eV": 4.18, "highest_plasma_frequency_eV": 5.08, "resistivity_times_mean_free_path_along_best_axis_1e-16_ohm_m2": 18.8, "resistivity_times_mean_free_path_along_worst_axis_1e-16_ohm_m2": 25.2}, "ground_state": {"method": "r²SCAN", "program": "dft", "energy_above_hull_meV_per_atom": 19, "magnetic_order": "none"}, "notes_on_the_results": {"notes": ["The plasma frequency is 5.08 eV along a, 4.25 along c and 4.18 along b, with a root mean square of 4.52. On their own k-mesh, these sums have 0.27 states per eV and atom at the Fermi level.", "The resistivity times λ is 18.8 × 10⁻¹⁶ Ω m² along a, 24.1 along c and 25.2 along b, with a harmonic mean of 22.3."]}, "run_times": {"this_property": ["r²SCAN single point with band energies, 10 runs (12 atoms, 160 k-points): from 8 s (bands at 56 k-points) to 43 s (bands at 847 k-points) on 16 vCPUs, summing to 3.6 min.", "BoltzTraP2, band interpolation and Boltzmann transport, 5 runs (12 atoms, 7 bands): from 6 s (56 irreducible k-points) to 37 s (2,184 irreducible k-points) on 4 vCPUs (AMD EPYC), summing to 81 s.", "Together these used 64 vCPU-minutes."]}}